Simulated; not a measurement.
{"material": "Fd-3m Pd₁₃Te₃(100) on Fm-3m SrS(100)", "family": "metals on semiconductors and insulators", "design": {"substrate": "SrS", "film": "Pd13Te3", "fit": 1}, "method": "One abrupt interface between two stoichiometric slabs in vacuum, at 0 K, with the film strained to the substrate. Indices are on the axes of each space group's standard setting. Each crystal was relaxed beforehand in r²SCAN+rVV10 in VASP. The learned potential PET-MAD ranked its faces and endings, and with D3 chose the arrangement, and but for magnetic metals and some other magnets set the film's thinning and inner displacements and each slab's far face, which DFT holds as they are. r²SCAN+rVV10 in our DFT code (PAW, 480 eV, dipole correction) relaxed up to 6 Å on each side of the interface, and the same atoms of each slab alone, for up to three pairs of endings. The values are those of the pair with the highest work of separation less the cost of its two cuts, which is the potential's less what the bare slabs gain in DFT. Band edges are those of the unstrained bulk crystals in HSE06, plus any spin–orbit shift from r²SCAN in VASP, lined up by the atoms' potentials in each slab's middle, and followed to the interface along any field there.", "check_against_measurements": {"summary": "The barriers were compared with published measurements on 249 pairs, whatever face was measured and with a pair's two barriers related by its measured gap, and were 0.45 eV off for electrons and 0.53 for holes (root mean square), with the largest misses on wide gaps. Their differences between two substrates under one metal beat predicting none, though for electrons only narrowly without the gaps of over 5 eV, but those between two metals on one substrate didn't: they were 0.44 eV off against 0.38, though 70% of those measured at 0.2 eV or more had the right sign. The works were compared with those of 62 pairs, mostly from liquid drops on ceramics or glass and then raised by 28% (the median by which the solid metals' calculated surface energies exceed their liquids' measured surface tensions), and were 0.76 J/m² too high on average, most of all on nitrides, SiC and diamond, and their differences were worse than predicting none (1.04 against 0.54 J/m²). The dipole is unchecked. Where two metals' barriers were calculated to differ by 0.65 eV or more, the measured difference was typically a third of that, so a ranking of metals is the calculation's, and may not hold in real contacts. The 25 electron barriers that were calculated at 0.6 eV or less, with 1.5 eV or more for holes, were 0.5 eV too low on average. About a fifth of the library was added after this comparison: most of its magnets, ordered alloys and semimetals, every crystal of over 24 atoms, and those with Pr, Nd or a noble gas. Eleven electron barriers with those metals, seven of them Cr's, were then 0.77 eV off, or 0.43 without Cr on BN, which was 2.2 eV too low. Three more were stopped unfinished.", "properties": {"electron barrier": {"bar": "missed, with an error in a change of substrate of 0.63 eV, against a bar of 0.40 and 1.31 for predicting no change", "least_change_taken_as_resolved": "0.65 eV"}, "hole barrier": {"bar": "missed, with an error in a change of substrate of 0.80 eV, against a bar of 0.40 and 1.71 for predicting no change", "least_change_taken_as_resolved": "0.8 eV"}}, "failed": {"a barrier's change between two metals on one substrate": "an error of 0.44 eV, against a bar of 0.40 and 0.38 for predicting no change", "work of separation": "an error in a change of 1.04 J/m², against a bar of 0.45 and 0.54 for predicting no change"}}, "known_limit": "Against measurements of liquid metals on crystals with a gap, this method's works of separation did worse than predicting no change. They are those of ideal, clean faces, and can be many times the measured ones, above all on diamond, SiC and nitrides. Our DFT code often warns that a k-mesh, which is shifted off Γ, lacks the crystal's symmetry. For 107 bulk crystals with that warning, the HSE06 gaps were within 0.1 eV of VASP's. Its effect on the slabs is untested.", "warnings": ["Only those faces of Pd₁₃Te₃ that have small cells were tried, so it may have one of lower energy.", "Nothing tests how far the two crystals would react in time, or whether this interface could be grown. Other faces, endings or oxygen contents can give very different values."], "caution": "Some of these results are doubtful; see the notes after them.", "substrate": {"formula": "SrS", "space_group": "Fm-3m", "lattice_lengths_A": [6.025, 6.025, 6.025], "face": "(100)", "cells_in_the_ending": 1, "outer_planes_before_relaxing": "SrS, SrS at 3.0 Å", "on_the_relaxed_bare_face": "each element's outermost atom lies at a depth of 0.0 Å for S and 0.1 Å for Sr", "hse06_gap_eV": 3.42, "r2scan_rvv10_gap_without_spin_orbit_coupling_eV": 2.86, "spin_orbit_coupling_included": true, "bare_ionisation_energy_eV": 5.22, "bare_electron_affinity_eV": 1.8}, "film": {"formula": "Pd13Te3", "space_group": "Fd-3m", "lattice_lengths_A": [12.745, 12.745, 12.745], "face": "(100)", "cells_in_the_ending": 1, "outer_planes_before_relaxing": "Pd₆Te, Pd at 0.3 Å, Pd₆Te₂ at 1.8 Å", "on_the_relaxed_bare_face": "each element's outermost atom lies at a depth of 0.0 Å for Pd and 0.1 Å for Te", "note": "The lattice lengths are the unstrained crystal's, and the bare levels the strained film's.", "bare_work_function_eV": 4.84}, "fit": "2 cells of Pd₁₃Te₃(100) on 9 of SrS(100), with [010] along [011], in 163.3 Å² and 236 atoms; the film is strained by +0.3% and +0.3% in the plane and −0.5% along its normal", "values": {"electron_barrier_eV": 1.48, "hole_barrier_eV": 1.94, "work_of_separation_J_per_m2": 1.16, "shortest_distance_across_A": 2.31, "interface_dipole_eV": 1.56}, "standard_errors": {}, "definitions": {"electron_barrier_eV": "The substrate's conduction edge less the Fermi level.", "hole_barrier_eV": "The Fermi level less the substrate's valence edge.", "work_of_separation_J_per_m2": "The energy to part the interface into two relaxed slabs, with the film still strained.", "shortest_distance_across_A": "The shortest distance between an atom of the substrate and one of the film.", "interface_dipole_eV": "How far joining raises the film's levels against the substrate's, from where a common vacuum level puts them."}, "search": ["the learned potential PET-MAD, with D3's dispersion, relaxed 30 placings of 3 pairs of endings, and has a work of separation of 1.25 J/m² for this one", "SrS ends, before relaxing and in one cell of its face, in SrS, SrS at 3.0 Å", "Pd₁₃Te₃ ends, before relaxing and in one cell of its face, in Pd₆Te, Pd at 0.3 Å, Pd₆Te₂ at 1.8 Å"], "other_endings": ["in the same DFT with Pd₁₃Te₃ ending in Pd₃Te, Pd₆Te at 1.6 Å, Pd at 1.8 Å (the cut goes through a plane of Pd₆Te₂, and leaves it partly filled, with Pd₃Te), which ranks 0.10 J/m² behind: electron barrier 1.59 eV, hole barrier 1.83 eV, dipole +1.34 eV and work of separation 1.07 J/m², with a bare work function of 4.73 eV for Pd₁₃Te₃ and Pd–S nearest across (its joined cell's furthest atom, of Pd, moved 1.94 Å; less sure, for a rearranged joined cell and a rearranged bare slab)", "in the same DFT with Pd₁₃Te₃ ending in Pd₃Te, Pd₆Te at 1.7 Å, Pd at 1.9 Å (the cut goes through a plane of Pd₆Te₂, and leaves it partly filled, with Pd₃Te), which ranks 0.24 J/m² behind: electron barrier 1.73 eV, hole barrier 1.69 eV, dipole +1.23 eV and work of separation 0.94 J/m², with a bare work function of 4.76 eV for Pd₁₃Te₃ and Pd–S nearest across (its joined cell's furthest atom, of Pd, moved 2.47 Å; less sure, for a rearranged joined cell and a rearranged bare slab)"], "bonding": "shortest distance across 2.31 Å (Pd–S, the film's atom first); contacts within 1.17 times their covalent radii and 0.7 Å of both atoms' shortest: Pd–S 6.1 per nm² at 2.31–2.70 Å, Pd–Sr 6.7 per nm² at 2.88–3.56 Å, Te–Sr 2.4 per nm² at 3.46–3.51 Å", "structure": {"cell_A": [[12.781, 0.0, 0.0], [0.0, 12.781, 0.0], [0.0, 0.0, 43.2]], "symbols": "Sr S Sr S Sr S Sr S Sr S Sr S Sr S Sr S Sr S Sr S Sr S Sr S Sr S Sr S Sr S Sr S Sr S Sr S Sr S Sr S Sr S Sr S Sr S Sr S Sr S Sr S Sr S Sr S Sr S Sr S Sr S Sr S Sr S Sr S Sr S Sr S Sr S Sr S Sr S Sr S Sr S Sr S Sr S Sr S Sr S Sr S Sr S Sr S Sr S Sr S Sr S Sr S Sr S Sr S Pd Pd Pd Pd Te Te Pd Pd Pd Pd Pd Pd Pd Pd Te Pd Pd Pd Pd Pd Te Te Pd Pd Pd Pd Pd Pd Pd Pd Te Pd Pd Pd Pd Pd Te Te Pd Pd Pd Pd Pd Pd Pd Pd Te Pd Pd Pd Pd Pd Te Te Pd Pd Pd Pd Pd Pd Pd Pd Te Pd Pd Pd Pd Pd Te Te Pd Pd Pd Pd Pd Pd Pd Pd Te Pd Pd Pd Pd Pd Te Te Pd Pd Pd Pd Pd Pd Pd Pd Te Pd Pd Pd Pd Pd Te Te Pd Pd Pd Pd Pd Pd Pd Pd Te Pd Pd Pd Pd Pd Te Te Pd Pd Pd Pd Pd Pd Pd Pd Te Pd", "substrate_atoms": 108, "positions_from_the_learned_potential_A": [[2.13, 2.13, 7.39], [0.0, 4.26, 7.34], [0.0, 0.0, 10.33], [2.13, 2.13, 10.35], [2.13, 2.13, 13.35], [0.0, 0.0, 13.35], [0.0, 0.0, 16.37], [2.13, 2.13, 16.37], [2.12, 2.12, 19.3], [12.78, 12.78, 19.36], [12.78, 0.01, 22.53], [2.09, 2.1, 22.17], [2.13, 6.39, 7.39], [0.0, 8.52, 7.34], [0.0, 4.26, 10.33], [2.13, 6.39, 10.35], [2.13, 6.39, 13.35], [-0.0, 4.26, 13.35], [-0.0, 4.26, 16.37], [2.13, 6.39, 16.37], [2.14, 6.4, 19.36], [12.78, 4.27, 19.3], [0.05, 4.21, 22.25], [2.15, 6.34, 22.28], [2.13, 10.65, 7.39], [0.0, 0.0, 7.34], [0.0, 8.52, 10.33], [2.13, 10.65, 10.35], [2.13, 10.65, 13.35], [-0.0, 8.52, 13.35], [-0.0, 8.52, 16.37], [2.13, 10.65, 16.37], [2.11, 10.65, 19.38], [12.78, 8.51, 19.39], [0.01, 8.5, 22.43], [2.11, 10.72, 22.33], [6.39, 2.13, 7.39], [4.26, 4.26, 7.34], [4.27, 0.0, 10.33], [6.39, 2.13, 10.35], [6.39, 2.13, 13.35], [4.26, -0.0, 13.35], [4.26, -0.0, 16.37], [6.39, 2.13, 16.37], [6.39, 2.14, 19.37], [4.26, 12.78, 19.3], [4.2, 0.05, 22.24], [6.33, 2.15, 22.29], [6.39, 6.39, 7.39], [4.26, 8.52, 7.34], [4.27, 4.26, 10.33], [6.39, 6.39, 10.35], [6.39, 6.39, 13.35], [4.26, 4.26, 13.35], [4.26, 4.26, 16.37], [6.39, 6.39, 16.37], [6.39, 6.38, 19.43], [4.27, 4.27, 19.35], [4.18, 4.17, 22.39], [6.46, 6.38, 22.55], [6.39, 10.65, 7.39], [4.26, 0.0, 7.34], [4.27, 8.52, 10.33], [6.39, 10.65, 10.35], [6.39, 10.65, 13.35], [4.26, 8.52, 13.35], [4.26, 8.52, 16.37], [6.39, 10.65, 16.37], [6.38, 10.65, 19.42], [4.27, 8.52, 19.44], [4.2, 8.56, 22.52], [6.32, 10.7, 22.48], [10.65, 2.13, 7.39], [8.52, 4.26, 7.34], [8.53, 0.0, 10.33], [10.65, 2.13, 10.35], [10.65, 2.13, 13.35], [8.52, -0.0, 13.35], [8.52, -0.0, 16.37], [10.65, 2.13, 16.37], [10.66, 2.11, 19.38], [8.51, 12.78, 19.39], [8.5, 0.03, 22.42], [10.71, 2.12, 22.33], [10.65, 6.39, 7.39], [8.52, 8.52, 7.34], [8.53, 4.26, 10.33], [10.65, 6.39, 10.35], [10.65, 6.39, 13.35], [8.52, 4.26, 13.35], [8.52, 4.26, 16.37], [10.65, 6.39, 16.37], [10.66, 6.38, 19.42], [8.52, 4.27, 19.43], [8.58, 4.19, 22.5], [10.71, 6.34, 22.45], [10.65, 10.65, 7.39], [8.52, 0.0, 7.34], [8.53, 8.52, 10.33], [10.65, 10.65, 10.35], [10.65, 10.65, 13.35], [8.52, 8.52, 13.35], [8.52, 8.52, 16.37], [10.65, 10.65, 16.37], [10.67, 10.67, 19.35], [8.51, 8.51, 19.4], [8.55, 8.57, 22.39], [10.66, 10.68, 22.22], [3.39, 7.26, 35.86], [0.77, 9.87, 35.86], [3.59, 10.09, 35.65], [0.56, 7.04, 35.66], [10.0, 10.1, 35.82], [0.55, 0.66, 35.82], [3.71, 0.54, 35.68], [6.87, 10.18, 35.69], [2.09, 2.17, 34.29], [11.66, 11.77, 34.37], [2.26, 5.35, 34.24], [1.89, 11.79, 34.25], [11.64, 8.74, 34.25], [5.29, 8.39, 34.25], [5.28, 11.74, 34.52], [2.08, 8.56, 33.94], [0.27, 6.76, 32.83], [3.88, 10.37, 32.83], [6.86, 10.18, 32.67], [3.69, 0.56, 32.66], [0.45, 10.19, 32.68], [3.71, 6.94, 32.67], [0.59, 0.69, 32.53], [9.96, 10.05, 32.53], [11.67, 11.76, 31.22], [2.08, 8.56, 31.1], [5.12, 8.57, 31.1], [11.82, 8.56, 31.1], [2.08, 11.6, 31.1], [2.08, 5.53, 31.1], [2.08, 2.18, 31.1], [5.27, 11.76, 30.95], [9.94, 7.08, 29.65], [0.61, 3.66, 29.65], [10.05, 10.14, 29.63], [0.58, 0.69, 29.53], [3.63, 10.23, 29.54], [0.54, 6.92, 29.48], [3.82, 6.74, 29.37], [0.31, 10.34, 29.36], [2.11, 8.65, 28.09], [5.16, 11.86, 27.95], [2.25, 11.81, 27.74], [2.02, 5.18, 27.81], [5.22, 8.66, 28.15], [11.68, 8.38, 28.06], [12.05, 12.11, 27.83], [2.07, 2.16, 27.51], [0.36, 0.42, 25.82], [10.34, 10.43, 26.95], [0.4, 10.29, 26.21], [3.76, 7.01, 26.34], [6.8, 10.15, 26.62], [3.74, 0.57, 26.08], [0.59, 7.0, 26.44], [3.89, 9.97, 26.2], [5.53, 11.71, 24.74], [2.09, 2.14, 24.56], [11.47, 8.48, 25.2], [6.02, 8.38, 24.97], [1.95, 5.47, 24.58], [2.42, 11.7, 24.62], [2.04, 8.61, 25.16], [5.37, 5.74, 24.56], [9.78, 0.87, 35.86], [7.16, 3.48, 35.86], [9.98, 3.69, 35.65], [6.95, 0.65, 35.66], [3.6, 3.71, 35.82], [6.94, 7.05, 35.82], [10.1, 6.93, 35.68], [0.48, 3.79, 35.69], [8.48, 8.56, 34.29], [5.27, 5.38, 34.37], [8.65, 11.74, 34.24], [8.28, 5.4, 34.25], [5.25, 2.35, 34.25], [11.68, 2.0, 34.25], [11.67, 5.35, 34.52], [8.47, 2.17, 33.94], [6.66, 0.37, 32.83], [10.27, 3.98, 32.83], [0.47, 3.79, 32.67], [10.08, 6.95, 32.66], [6.84, 3.8, 32.68], [10.1, 0.55, 32.67], [6.98, 7.08, 32.53], [3.57, 3.66, 32.53], [5.28, 5.37, 31.22], [8.47, 2.17, 31.1], [11.51, 2.18, 31.1], [5.43, 2.17, 31.1], [8.47, 5.21, 31.1], [8.47, 11.92, 31.1], [8.47, 8.57, 31.1], [11.66, 5.37, 30.95], [3.55, 0.69, 29.65], [7.0, 10.05, 29.65], [3.6, 3.7, 29.59], [6.88, 6.98, 29.66], [10.15, 3.72, 29.52], [6.83, 0.66, 29.5], [10.3, 0.44, 29.35], [6.67, 3.89, 29.38], [8.56, 2.24, 28.04], [11.72, 5.3, 27.91], [8.57, 5.3, 28.15], [8.35, 11.84, 28.09], [11.72, 2.4, 27.69], [5.1, 2.13, 27.83], [4.95, 5.01, 27.8], [8.47, 8.52, 27.93], [6.62, 6.68, 26.94], [3.82, 3.88, 25.85], [6.89, 3.91, 26.19], [10.26, 0.5, 26.23], [0.52, 3.83, 26.05], [9.92, 6.8, 26.43], [6.88, 0.68, 26.46], [9.83, 4.07, 26.08], [11.73, 5.62, 24.71], [8.81, 8.97, 25.24], [5.35, 1.93, 24.56], [11.61, 2.49, 24.64], [8.41, 11.63, 25.2], [8.09, 6.28, 24.71], [8.52, 2.08, 25.18], [10.96, 11.03, 24.49]], "relaxed_positions_A": [[2.13, 2.13, 7.39], [0.0, 4.26, 7.34], [0.0, 0.0, 10.33], [2.13, 2.13, 10.35], [2.13, 2.13, 13.35], [0.0, 0.0, 13.35], [0.0, 0.0, 16.37], [2.13, 2.13, 16.37], [2.12, 2.12, 19.29], [12.78, 12.78, 19.36], [12.79, 0.02, 22.47], [2.1, 2.11, 22.17], [2.13, 6.39, 7.39], [0.0, 8.52, 7.34], [0.0, 4.26, 10.33], [2.13, 6.39, 10.35], [2.13, 6.39, 13.35], [0.0, 4.26, 13.35], [0.0, 4.26, 16.37], [2.13, 6.39, 16.37], [2.14, 6.39, 19.35], [12.77, 4.26, 19.31], [0.05, 4.21, 22.24], [2.14, 6.34, 22.28], [2.13, 10.65, 7.39], [0.0, 0.0, 7.34], [0.0, 8.52, 10.33], [2.13, 10.65, 10.35], [2.13, 10.65, 13.35], [0.0, 8.52, 13.35], [0.0, 8.52, 16.37], [2.13, 10.65, 16.37], [2.11, 10.66, 19.37], [12.78, 8.51, 19.39], [0.0, 8.51, 22.41], [2.11, 10.72, 22.33], [6.39, 2.13, 7.39], [4.26, 4.26, 7.34], [4.27, 0.0, 10.33], [6.39, 2.13, 10.35], [6.39, 2.13, 13.35], [4.26, 0.0, 13.35], [4.26, 0.0, 16.37], [6.39, 2.13, 16.37], [6.39, 2.14, 19.36], [4.26, 12.78, 19.31], [4.2, 0.05, 22.25], [6.33, 2.14, 22.3], [6.39, 6.39, 7.39], [4.26, 8.52, 7.34], [4.27, 4.26, 10.33], [6.39, 6.39, 10.35], [6.39, 6.39, 13.35], [4.26, 4.26, 13.35], [4.26, 4.26, 16.37], [6.39, 6.39, 16.37], [6.39, 6.38, 19.42], [4.27, 4.27, 19.35], [4.19, 4.19, 22.36], [6.45, 6.38, 22.55], [6.39, 10.65, 7.39], [4.26, 0.0, 7.34], [4.27, 8.52, 10.33], [6.39, 10.65, 10.35], [6.39, 10.65, 13.35], [4.26, 8.52, 13.35], [4.26, 8.52, 16.37], [6.39, 10.65, 16.37], [6.38, 10.65, 19.41], [4.27, 8.52, 19.43], [4.19, 8.54, 22.49], [6.31, 10.7, 22.5], [10.65, 2.13, 7.39], [8.52, 4.26, 7.34], [8.53, 0.0, 10.33], [10.65, 2.13, 10.35], [10.65, 2.13, 13.35], [8.52, 0.0, 13.35], [8.52, 0.0, 16.37], [10.65, 2.13, 16.37], [10.66, 2.12, 19.37], [8.5, 12.78, 19.39], [8.5, 0.02, 22.41], [10.72, 2.12, 22.33], [10.65, 6.39, 7.39], [8.52, 8.52, 7.34], [8.53, 4.26, 10.33], [10.65, 6.39, 10.35], [10.65, 6.39, 13.35], [8.52, 4.26, 13.35], [8.52, 4.26, 16.37], [10.65, 6.39, 16.37], [10.65, 6.38, 19.41], [8.52, 4.27, 19.43], [8.57, 4.18, 22.5], [10.7, 6.33, 22.47], [10.65, 10.65, 7.39], [8.52, 0.0, 7.34], [8.53, 8.52, 10.33], [10.65, 10.65, 10.35], [10.65, 10.65, 13.35], [8.52, 8.52, 13.35], [8.52, 8.52, 16.37], [10.65, 10.65, 16.37], [10.66, 10.67, 19.33], [8.51, 8.52, 19.4], [8.54, 8.57, 22.39], [10.67, 10.68, 22.22], [3.4, 7.26, 35.86], [0.77, 9.87, 35.86], [3.6, 10.09, 35.66], [0.56, 7.04, 35.66], [10.0, 10.1, 35.83], [0.56, 0.66, 35.83], [3.72, 0.54, 35.69], [6.87, 10.18, 35.69], [2.09, 2.17, 34.3], [11.67, 11.77, 34.38], [2.27, 5.35, 34.25], [1.9, 11.79, 34.26], [11.65, 8.75, 34.25], [5.3, 8.39, 34.25], [5.29, 11.75, 34.53], [2.08, 8.56, 33.94], [0.28, 6.76, 32.84], [3.88, 10.37, 32.84], [6.87, 10.18, 32.67], [3.7, 0.56, 32.67], [0.45, 10.2, 32.68], [3.72, 6.94, 32.68], [0.6, 0.69, 32.53], [9.96, 10.05, 32.53], [11.67, 11.76, 31.23], [2.08, 8.57, 31.11], [5.12, 8.57, 31.11], [11.83, 8.57, 31.11], [2.08, 11.6, 31.11], [2.08, 5.53, 31.11], [2.08, 2.18, 31.11], [5.28, 11.76, 30.95], [9.95, 7.08, 29.66], [0.61, 3.66, 29.66], [10.05, 10.14, 29.66], [0.59, 0.71, 29.53], [3.63, 10.25, 29.54], [0.56, 6.89, 29.48], [3.79, 6.74, 29.36], [0.34, 10.34, 29.38], [2.11, 8.65, 28.11], [5.17, 11.86, 27.92], [2.26, 11.83, 27.72], [2.01, 5.16, 27.78], [5.22, 8.66, 28.17], [11.71, 8.39, 28.08], [12.03, 12.09, 27.89], [2.06, 2.14, 27.44], [0.35, 0.41, 25.89], [10.34, 10.43, 26.97], [0.36, 10.29, 26.26], [3.77, 7.02, 26.38], [6.83, 10.14, 26.66], [3.75, 0.56, 26.04], [0.6, 7.0, 26.44], [3.89, 9.99, 26.24], [5.61, 11.61, 24.73], [2.08, 2.14, 24.55], [11.46, 8.49, 25.22], [6.02, 8.42, 24.97], [2.0, 5.51, 24.59], [2.36, 11.65, 24.64], [2.04, 8.64, 25.2], [5.39, 5.76, 24.58], [9.79, 0.87, 35.86], [7.16, 3.48, 35.86], [9.99, 3.7, 35.66], [6.96, 0.65, 35.66], [3.61, 3.71, 35.83], [6.95, 7.05, 35.83], [10.11, 6.93, 35.69], [0.48, 3.79, 35.69], [8.49, 8.56, 34.3], [5.28, 5.38, 34.38], [8.66, 11.74, 34.25], [8.29, 5.4, 34.26], [5.26, 2.36, 34.25], [11.69, 2.0, 34.25], [11.68, 5.36, 34.53], [8.47, 2.17, 33.94], [6.67, 0.37, 32.84], [10.27, 3.98, 32.84], [0.48, 3.79, 32.67], [10.09, 6.95, 32.67], [6.84, 3.8, 32.68], [10.11, 0.55, 32.68], [6.99, 7.08, 32.53], [3.57, 3.66, 32.53], [5.28, 5.37, 31.23], [8.47, 2.18, 31.11], [11.51, 2.18, 31.11], [5.44, 2.17, 31.11], [8.47, 5.21, 31.11], [8.48, 11.92, 31.11], [8.47, 8.57, 31.11], [11.67, 5.37, 30.95], [3.55, 0.69, 29.66], [7.0, 10.05, 29.66], [3.6, 3.7, 29.6], [6.88, 6.98, 29.67], [10.19, 3.72, 29.51], [6.81, 0.68, 29.49], [10.29, 0.47, 29.36], [6.66, 3.87, 29.37], [8.56, 2.23, 28.07], [11.72, 5.33, 27.87], [8.57, 5.29, 28.18], [8.36, 11.86, 28.11], [11.75, 2.42, 27.67], [5.07, 2.13, 27.8], [4.97, 5.03, 27.82], [8.49, 8.52, 27.94], [6.65, 6.71, 26.95], [3.82, 3.89, 25.89], [6.9, 3.94, 26.21], [10.27, 0.46, 26.28], [0.51, 3.85, 26.0], [9.89, 6.82, 26.46], [6.86, 0.67, 26.46], [9.86, 4.06, 26.13], [11.68, 5.66, 24.72], [8.82, 8.98, 25.23], [5.38, 1.98, 24.59], [11.59, 2.43, 24.65], [8.44, 11.63, 25.22], [8.09, 6.3, 24.7], [8.54, 2.08, 25.25], [10.98, 11.06, 24.48]], "largest_force_eV_per_A": 0.027}, "notes_on_the_results": {"warnings": ["Alone, the slab of Pd₁₃Te₃ has rearranged, moving an atom of Pd by 2.6 Å. Its bare levels are that slab's, and the work is measured against it."]}, "run_times": ["structure search with the learned potential PET-MAD and D3 (236 atoms): 868 s on 16 vCPUs (AMD EPYC).", "r²SCAN+rVV10 potentials and edges of a bulk crystal in our DFT code (2 atoms): 4 s on 16 vCPUs (AMD EPYC).", "HSE06 band edges of a bulk crystal in our DFT code (2 atoms): 4 s on 16 vCPUs (AMD EPYC).", "r²SCAN+rVV10 relaxation of a slab in our DFT code, 7 runs (108 to 236 atoms): 93 to 1,623 s each on 16 vCPUs (AMD EPYC, Intel Xeon).", "r²SCAN+rVV10 single point of a slab in our DFT code, 7 runs (108 to 236 atoms): 115 to 518 s each on 16 vCPUs (AMD EPYC, Intel Xeon)."]}